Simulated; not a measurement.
{"material": "Cmcm ZrSi₂(010) on Amm2 BaTiO₃(100)", "family": "metals on semiconductors and insulators", "design": {"substrate": "BaTiO3 Amm2", "film": "ZrSi2", "fit": 1}, "method": "One abrupt interface between two stoichiometric slabs in vacuum, at 0 K, with the film strained to the substrate. Indices are on the axes of each space group's standard setting. Each crystal was relaxed beforehand in r²SCAN+rVV10 in VASP. The learned potential PET-MAD ranked its faces and endings, and with D3 chose the arrangement, and but for magnetic metals and some other magnets set the film's thinning and inner displacements and each slab's far face, which DFT holds as they are. r²SCAN+rVV10 in our DFT code (PAW, 480 eV, dipole correction) relaxed up to 6 Å on each side of the interface, and the same atoms of each slab alone, for up to three pairs of endings. The values are those of the pair with the highest work of separation less the cost of its two cuts, which is the potential's less what the bare slabs gain in DFT. That pair's bare film is then compared, by its shape, with a table, made once beforehand, of the substrates that this library's calculations relaxed for the same cut of its face. Here the most like of them lies clearly above the lowest in a cell that tiles this one, of those with no more paired anions. So the film is also started from that lowest slab, strained to fit, and relaxed and run in the same way as the search's. It ends 0.19 J/m² lower, so the work of separation, the film's bare levels and the dipole are that film's. Band edges are those of the unstrained bulk crystals in HSE06, plus any spin–orbit shift, lined up by the atoms' potentials in each slab's middle, and followed to the interface along any field there. The spin–orbit shifts of BaTiO₃ are from r²SCAN in VASP.", "check_against_measurements": {"summary": "The barriers were compared with published measurements on 249 pairs, whatever face was measured and with a pair's two barriers related by its measured gap, and were 0.45 eV off for electrons and 0.53 for holes (root mean square), with the largest misses on wide gaps. Their differences between two substrates under one metal beat predicting none, though for electrons only narrowly without the gaps of over 5 eV, but those between two metals on one substrate didn't: they were 0.44 eV off against 0.38, though 70% of those measured at 0.2 eV or more had the right sign. The works were compared with those of 62 pairs, mostly from liquid drops on ceramics or glass and then raised by 28% (the median by which the solid metals' calculated surface energies exceed their liquids' measured surface tensions), and were 0.76 J/m² too high on average, most of all on nitrides, SiC and diamond, and their differences were worse than predicting none (1.04 against 0.54 J/m²). The dipole is unchecked. Where two metals' barriers were calculated to differ by 0.65 eV or more, the measured difference was typically a third of that, so a ranking of metals is the calculation's, and may not hold in real contacts. The 25 electron barriers that were calculated at 0.6 eV or less, with 1.5 eV or more for holes, were 0.5 eV too low on average. About a fifth of the library was added after this comparison: most of its magnets, ordered alloys and semimetals, every crystal of over 24 atoms, and those with Pr, Nd or a noble gas. Eleven electron barriers with those metals, seven of them Cr's, were then 0.77 eV off, or 0.43 without Cr on BN, which was 2.2 eV too low. Three more were stopped unfinished.", "properties": {"electron barrier": {"bar": "missed, with an error in a change of substrate of 0.63 eV, against a bar of 0.40 and 1.31 for predicting no change", "least_change_taken_as_resolved": "0.65 eV"}, "hole barrier": {"bar": "missed, with an error in a change of substrate of 0.80 eV, against a bar of 0.40 and 1.71 for predicting no change", "least_change_taken_as_resolved": "0.8 eV"}}, "failed": {"a barrier's change between two metals on one substrate": "an error of 0.44 eV, against a bar of 0.40 and 0.38 for predicting no change", "work of separation": "an error in a change of 1.04 J/m², against a bar of 0.45 and 0.54 for predicting no change"}}, "known_limit": "Against measurements of liquid metals on crystals with a gap, this method's works of separation did worse than predicting no change. They are those of ideal, clean faces, and can be many times the measured ones, above all on diamond, SiC and nitrides.", "warnings": ["Nothing tests how far the two crystals would react in time, or whether this interface could be grown. Other faces, endings or oxygen contents can give very different values."], "caution": "Some of these results are doubtful; see the notes after them.", "substrate": {"formula": "BaTiO3", "space_group": "Amm2", "lattice_lengths_A": [3.972, 5.668, 5.683], "face": "(100)", "cells_in_the_ending": 1, "outer_planes_before_relaxing": "TiO₂, BaO at 2.0 Å", "on_the_relaxed_bare_face": "each element's outermost atom lies at a depth of 0.0 Å for O, 0.1 Å for Ti and 1.9 Å for Ba", "hse06_gap_eV": 3.52, "r2scan_rvv10_gap_without_spin_orbit_coupling_eV": 2.44, "spin_orbit_coupling_included": true, "bare_ionisation_energy_eV": 7.5, "bare_electron_affinity_eV": 3.99}, "film": {"formula": "ZrSi2", "space_group": "Cmcm", "lattice_lengths_A": [3.682, 14.811, 3.664], "face": "(010)", "cells_in_the_ending": 1, "outer_planes_before_relaxing": "Zr, Si at 0.8 Å, Si at 2.3 Å", "on_the_relaxed_bare_face": "each element's outermost atom lies at a depth of 0.0 Å for Si and 1.1 Å for Zr", "note": "The lattice lengths are the unstrained crystal's, and the bare levels the strained film's.", "bare_work_function_eV": 4.1}, "fit": "5 cells of ZrSi₂(010) on 4 of BaTiO₃(100), with [201] along [011], in 64.4 Å² and 160 atoms; the film is strained by −2.1% and −2.4% in the plane and +2.0% along its normal", "values": {"electron_barrier_eV": 0.32, "hole_barrier_eV": 3.19, "work_of_separation_J_per_m2": 2.14, "shortest_distance_across_A": 2.15, "interface_dipole_eV": -0.21}, "standard_errors": {"electron_barrier_eV": 0.2, "hole_barrier_eV": 0.2, "interface_dipole_eV": 0.2}, "definitions": {"electron_barrier_eV": "The substrate's conduction edge less the Fermi level.", "hole_barrier_eV": "The Fermi level less the substrate's valence edge.", "work_of_separation_J_per_m2": "The energy to part the interface into two relaxed slabs, with the film still strained.", "shortest_distance_across_A": "The shortest distance between an atom of the substrate and one of the film.", "interface_dipole_eV": "How far joining raises the film's levels against the substrate's, from where a common vacuum level puts them.", "standard_errors": "Rough allowances for tied endings, a field in a slab, charge in r²SCAN's bands or a semimetal's gap on the k-mesh. They aren't statistical, and leave out the method's own error."}, "search": ["the learned potential PET-MAD, with D3's dispersion, relaxed 48 placings of 6 pairs of endings, and has a work of separation of 2.41 J/m² for this one, against its own bare slabs", "BaTiO₃ ends, before relaxing and in one cell of its face, in TiO₂, BaO at 2.0 Å", "ZrSi₂ ends, before relaxing and in one cell of its face, in Zr, Si at 0.8 Å, Si at 2.3 Å"], "other_endings": ["with ZrSi₂ ending in Si, Zr at 0.8 Å, Si₂ at 2.9 Å, the search's own cells rank 0.28 J/m² behind in the same DFT, and that pair was taken no further", "with ZrSi₂ ending in Si₂, Zr at 2.1 Å, Si at 2.9 Å, the search's own cells rank 0.87 J/m² behind in the same DFT, and that pair was taken no further"], "bonding": "shortest distance across 2.15 Å (Zr–O, the film's atom first); contacts within 1.17 times their covalent radii and 0.7 Å of both atoms' shortest: Zr–O 14.0 per nm² at 2.15–2.56 Å, Zr–Ti 4.7 per nm² at 2.78–2.86 Å, Si–Ti 3.1 per nm² at 2.96–3.03 Å", "structure": {"cell_A": [[8.027, 0.0, 0.0], [0.021, 8.027, 0.0], [0.0, 0.0, 46.08]], "symbols": "Ba O Ti O O Ba O Ti O O Ba O Ti O O Ba O Ti O O Ba O Ti O O Ba O Ti O O Ba O Ti O O Ba O Ti O O Ba O Ti O O Ba O Ti O O Ba O Ti O O Ba O Ti O O Ba O Ti O O Ba O Ti O O Ba O Ti O O Ba O Ti O O Ba O Ti O O Ba O Ti O O Ba O Ti O O Ba O Ti O O Si Si Zr Si Si Zr Si Si Zr Si Si Zr Si Si Zr Si Si Zr Si Si Zr Si Si Zr Si Si Zr Si Si Zr Si Si Zr Si Si Zr Si Si Zr Si Si Zr Si Si Zr Si Si Zr Si Si Zr Si Si Zr Si Si Zr Si Si Zr", "substrate_atoms": 100, "positions_from_the_learned_potential_A": [[0.03, 8.02, 6.64], [2.07, 2.06, 6.59], [1.98, 1.97, 8.48], [2.05, 0.07, 8.5], [0.07, 2.05, 8.5], [0.01, 0.0, 10.53], [2.07, 2.06, 10.53], [1.97, 1.97, 12.5], [2.06, 0.08, 12.5], [0.09, 2.06, 12.5], [0.01, 0.01, 14.48], [2.07, 2.06, 14.48], [1.97, 1.97, 16.47], [2.06, 0.08, 16.47], [0.09, 2.06, 16.47], [0.01, 0.01, 18.45], [2.07, 2.06, 18.45], [1.97, 1.96, 20.38], [2.05, 0.06, 20.45], [0.09, 2.05, 20.44], [0.01, 0.02, 22.47], [2.05, 2.0, 22.41], [2.26, 1.83, 24.29], [2.16, 7.96, 24.5], [0.21, 2.13, 24.55], [0.02, 4.01, 6.64], [2.08, 6.08, 6.59], [1.99, 5.99, 8.48], [2.06, 4.08, 8.5], [0.08, 6.06, 8.5], [0.02, 4.02, 10.53], [2.08, 6.08, 10.53], [1.98, 5.98, 12.5], [2.07, 4.09, 12.5], [0.1, 6.07, 12.5], [0.02, 4.02, 14.48], [2.08, 6.08, 14.48], [1.98, 5.98, 16.47], [2.07, 4.09, 16.47], [0.1, 6.07, 16.47], [0.02, 4.02, 18.45], [2.08, 6.08, 18.45], [1.98, 6.01, 20.38], [2.05, 4.09, 20.44], [0.08, 6.08, 20.46], [0.02, 4.04, 22.38], [2.0, 6.03, 22.46], [1.86, 5.84, 24.36], [2.21, 3.95, 24.49], [7.95, 5.92, 24.59], [4.04, 8.02, 6.64], [6.08, 2.06, 6.59], [6.0, 1.97, 8.48], [6.06, 0.07, 8.5], [4.08, 2.05, 8.5], [4.02, 0.0, 10.53], [6.08, 2.06, 10.53], [5.98, 1.97, 12.5], [6.07, 0.08, 12.5], [4.1, 2.06, 12.5], [4.02, 0.01, 14.48], [6.08, 2.06, 14.48], [5.98, 1.97, 16.47], [6.07, 0.08, 16.47], [4.1, 2.06, 16.47], [4.02, 0.01, 18.45], [6.08, 2.06, 18.45], [6.02, 1.97, 20.41], [6.08, 0.08, 20.45], [4.12, 2.04, 20.46], [4.06, 0.01, 22.39], [6.17, 2.05, 22.43], [6.29, 2.24, 24.4], [6.01, 0.19, 24.58], [4.13, 2.22, 24.36], [4.03, 4.01, 6.64], [6.09, 6.08, 6.59], [6.01, 5.99, 8.48], [6.07, 4.08, 8.5], [4.09, 6.06, 8.5], [4.03, 4.02, 10.53], [6.09, 6.08, 10.53], [5.99, 5.98, 12.5], [6.08, 4.09, 12.5], [4.11, 6.07, 12.5], [4.03, 4.02, 14.48], [6.09, 6.08, 14.48], [5.99, 5.98, 16.47], [6.08, 4.09, 16.47], [4.11, 6.07, 16.47], [4.03, 4.02, 18.45], [6.09, 6.08, 18.45], [6.02, 6.02, 20.4], [6.09, 4.12, 20.46], [4.1, 6.09, 20.45], [4.06, 4.04, 22.28], [6.05, 6.16, 22.49], [5.89, 6.23, 24.46], [5.87, 4.14, 24.4], [3.94, 5.95, 24.58], [1.08, 6.43, 39.49], [1.87, 0.8, 39.49], [0.26, 0.0, 37.29], [2.69, 7.23, 36.5], [6.7, 7.23, 34.94], [1.08, 6.43, 34.1], [7.5, 5.62, 31.93], [0.26, 0.0, 31.94], [1.87, 0.84, 29.76], [1.12, 6.45, 28.95], [0.29, 0.02, 27.43], [7.59, 5.59, 26.72], [5.89, 4.82, 39.49], [6.7, 7.22, 39.49], [5.09, 6.42, 37.29], [7.5, 5.62, 36.5], [3.48, 5.62, 34.94], [5.89, 4.82, 34.1], [4.28, 4.02, 31.93], [5.09, 6.43, 31.94], [6.69, 7.21, 29.76], [5.89, 4.76, 28.99], [5.07, 6.23, 27.36], [4.09, 3.98, 25.65], [2.67, 3.22, 39.49], [3.49, 5.62, 39.49], [1.88, 4.82, 37.29], [4.28, 4.02, 36.5], [0.27, 4.02, 34.94], [2.67, 3.22, 34.1], [1.07, 2.41, 31.93], [1.88, 4.82, 31.94], [3.5, 5.64, 29.81], [2.69, 3.25, 28.96], [2.01, 4.88, 27.42], [0.87, 2.53, 26.65], [7.49, 1.61, 39.49], [0.27, 4.01, 39.49], [6.69, 3.21, 37.29], [1.07, 2.41, 36.5], [5.08, 2.41, 34.94], [7.49, 1.61, 34.1], [5.88, 0.81, 31.93], [6.69, 3.21, 31.94], [0.28, 4.02, 29.79], [7.44, 1.64, 28.9], [6.4, 3.16, 27.31], [5.86, 0.6, 26.71], [4.27, 0.01, 39.49], [5.08, 2.41, 39.49], [3.47, 1.61, 37.29], [5.88, 0.81, 36.5], [1.86, 0.81, 34.94], [4.27, 0.0, 34.1], [2.68, 7.23, 31.93], [3.47, 1.61, 31.94], [5.06, 2.38, 29.8], [4.27, 8.01, 28.87], [3.44, 1.73, 27.35], [2.74, 7.35, 26.55]], "relaxed_positions_A": [[0.03, 8.02, 6.64], [2.07, 2.06, 6.59], [1.98, 1.97, 8.48], [2.05, 0.07, 8.5], [0.07, 2.05, 8.5], [0.01, 0.0, 10.53], [2.07, 2.06, 10.53], [1.97, 1.97, 12.5], [2.06, 0.08, 12.5], [0.09, 2.06, 12.5], [0.01, 0.01, 14.48], [2.07, 2.06, 14.48], [1.97, 1.97, 16.47], [2.06, 0.08, 16.47], [0.09, 2.06, 16.47], [0.01, 0.01, 18.45], [2.07, 2.06, 18.45], [1.98, 1.96, 20.42], [2.05, 0.07, 20.43], [0.07, 2.05, 20.43], [-0.01, 0.02, 22.47], [2.02, 2.0, 22.39], [2.22, 1.83, 24.31], [2.15, 7.96, 24.5], [0.24, 2.17, 24.6], [0.02, 4.01, 6.64], [2.08, 6.08, 6.59], [1.99, 5.99, 8.48], [2.06, 4.08, 8.5], [0.08, 6.06, 8.5], [0.02, 4.02, 10.53], [2.08, 6.08, 10.53], [1.98, 5.98, 12.5], [2.07, 4.09, 12.5], [0.1, 6.07, 12.5], [0.02, 4.02, 14.48], [2.08, 6.08, 14.48], [1.98, 5.98, 16.47], [2.07, 4.09, 16.47], [0.1, 6.07, 16.47], [0.02, 4.02, 18.45], [2.08, 6.08, 18.45], [1.98, 6.01, 20.42], [2.04, 4.1, 20.44], [0.07, 6.09, 20.46], [0.02, 4.05, 22.4], [2.0, 6.1, 22.42], [1.84, 5.9, 24.34], [2.27, 4.05, 24.34], [7.94, 5.9, 24.61], [4.04, 8.02, 6.64], [6.08, 2.06, 6.59], [6.0, 1.97, 8.48], [6.06, 0.07, 8.5], [4.08, 2.05, 8.5], [4.02, 0.0, 10.53], [6.08, 2.06, 10.53], [5.98, 1.97, 12.5], [6.07, 0.08, 12.5], [4.1, 2.06, 12.5], [4.02, 0.01, 14.48], [6.08, 2.06, 14.48], [5.98, 1.97, 16.47], [6.07, 0.08, 16.47], [4.1, 2.06, 16.47], [4.02, 0.01, 18.45], [6.08, 2.06, 18.45], [6.03, 1.99, 20.44], [6.08, 0.08, 20.45], [4.11, 2.04, 20.46], [4.07, 0.03, 22.41], [6.17, 2.05, 22.44], [6.3, 2.23, 24.44], [6.03, 0.21, 24.59], [4.08, 2.21, 24.35], [4.03, 4.01, 6.64], [6.09, 6.08, 6.59], [6.01, 5.99, 8.48], [6.07, 4.08, 8.5], [4.09, 6.06, 8.5], [4.03, 4.02, 10.53], [6.09, 6.08, 10.53], [5.99, 5.98, 12.5], [6.08, 4.09, 12.5], [4.11, 6.07, 12.5], [4.03, 4.02, 14.48], [6.09, 6.08, 14.48], [5.99, 5.98, 16.47], [6.08, 4.09, 16.47], [4.11, 6.07, 16.47], [4.03, 4.02, 18.45], [6.09, 6.08, 18.45], [6.02, 6.03, 20.45], [6.09, 4.1, 20.46], [4.09, 6.09, 20.45], [4.06, 4.05, 22.25], [6.03, 6.15, 22.48], [5.87, 6.26, 24.54], [5.81, 4.11, 24.44], [3.92, 5.99, 24.66], [1.11, 6.34, 39.58], [1.9, 0.71, 39.58], [0.29, -0.09, 37.38], [2.72, 7.14, 36.59], [6.73, 7.14, 35.03], [1.11, 6.34, 34.19], [7.53, 5.53, 32.03], [0.29, -0.09, 32.03], [1.89, 0.73, 29.85], [1.17, 6.34, 28.96], [0.31, -0.08, 27.51], [7.59, 5.52, 26.75], [5.92, 4.73, 39.58], [6.74, 7.13, 39.58], [5.13, 6.33, 37.38], [7.53, 5.53, 36.59], [3.52, 5.53, 35.03], [5.92, 4.73, 34.19], [4.32, 3.93, 32.03], [5.13, 6.34, 32.03], [6.74, 7.13, 29.85], [5.92, 4.68, 29.02], [5.11, 6.18, 27.4], [4.01, 3.95, 25.6], [2.71, 3.13, 39.58], [3.52, 5.53, 39.58], [1.91, 4.73, 37.38], [4.32, 3.93, 36.59], [0.3, 3.93, 35.03], [2.71, 3.13, 34.19], [1.1, 2.32, 32.03], [1.91, 4.73, 32.03], [3.53, 5.54, 29.88], [2.72, 3.13, 28.99], [2.01, 4.75, 27.42], [0.91, 2.39, 26.77], [7.52, 1.52, 39.58], [0.31, 3.92, 39.58], [6.72, 3.12, 37.38], [1.1, 2.32, 36.59], [5.12, 2.32, 35.03], [7.52, 1.52, 34.19], [5.91, 0.72, 32.03], [6.72, 3.13, 32.03], [0.32, 3.94, 29.88], [7.48, 1.57, 28.95], [6.41, 3.11, 27.34], [5.88, 0.59, 26.75], [4.31, -0.08, 39.58], [5.12, 2.32, 39.58], [3.51, 1.52, 37.38], [5.92, 0.72, 36.59], [1.9, 0.72, 35.03], [4.31, -0.08, 34.19], [2.72, 7.14, 32.03], [3.51, 1.52, 32.03], [5.1, 2.29, 29.88], [4.31, 7.93, 28.91], [3.49, 1.64, 27.37], [2.79, 7.22, 26.6]], "largest_force_eV_per_A": 0.066}, "notes_on_the_results": {"warnings": ["The Fermi level has reached r²SCAN's own conduction band, whose carriers hold it back, so the barriers are less sure. The edges are read just behind the relaxed atoms.", "Alone, the slab of ZrSi₂ has rearranged, moving an atom of Si by 1.8 Å. Its bare levels are that slab's, and the work is measured against it.", "The joined cell is the search's own, and wasn't started again from the lower bare film, so it may not be the lowest. A lower one would have a higher work, and could have another line-up and dipole.", "The comparison with measurements had each search's own bare slabs and joined cell, so it doesn't test a work that is found this way."]}, "run_times": ["structure search with the learned potential PET-MAD and D3 (160 atoms): 320 s on 16 vCPUs (Intel Xeon).", "r²SCAN+rVV10 potentials and edges of a bulk crystal in our DFT code (5 atoms): 17 s on 16 vCPUs (Intel Xeon).", "HSE06 band edges of a bulk crystal in our DFT code (5 atoms): 19 s on 16 vCPUs (Intel Xeon).", "r²SCAN+rVV10 relaxation of a slab in our DFT code, 6 runs (60 to 160 atoms): 26 to 277 s each on 16 vCPUs (AMD EPYC).", "r²SCAN+rVV10 single point of a slab in our DFT code, 6 runs (60 to 160 atoms): 15 to 540 s each on 16 vCPUs (AMD EPYC, Intel Xeon).", "r²SCAN+rVV10 relaxation of a slab in our DFT code (160 atoms): 920 s on 16 vCPUs (AMD EPYC).", "r²SCAN+rVV10 single point of a slab in our DFT code (160 atoms): 1,912 s on 16 vCPUs (AMD EPYC).", "r²SCAN+rVV10 relaxation of the film that starts from the table's slab in our DFT code (60 atoms): 57 s on 16 vCPUs (Intel Xeon).", "r²SCAN+rVV10 single point of the film that starts from the table's slab in our DFT code (60 atoms): 77 s on 16 vCPUs (Intel Xeon).", "HSE06 band edges of BaTiO₃, at listed points and over the zone, in our DFT code (5 atoms): 12 s on 16 vCPUs (Intel Xeon)."]}